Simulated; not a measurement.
{"formula": "CsCmS4", "space_group": "P4/nbm", "property": "magnetic ground state among collinear orders", "method": {"name": "r²SCAN+rVV10", "program": "dft", "known_error": "On compounds of Ce, Yb and the actinides in our tests, it told rightly whether a magnet has a net moment or is an antiferromagnet in 29 of 41, and gave moments to 30 of 43 that have no magnetic order."}, "notes": ["The moments are spins alone, and a site's is that within a sphere whose radius is about 0.4 of its atom's shortest bond.", "The values with spin–orbit coupling rest on a further run, with no atom moved and the spins started along c. All the others leave it out.", "Nearly all the compounds of Cm from which the hull is built are copies of like elements' compounds, so a missing competing phase is likelier than usual.", "The gap in r²SCAN+rVV10 is typically 20 to 30% too narrow, by our tests."], "caution": "Some of these results are doubtful; see the notes after them.", "structure": {"origin_choice": 2, "cell": {"a": 6.015, "c": 8.611}, "sites": [["Cs", "2a", 0.25, 0.25, 0], ["Cm", "2b", 0.25, 0.25, 0.5], ["S", "8m", 0.1263, 0.8737, 0.3087]], "relaxed_in": "r²SCAN+rVV10", "starting_structure": "a guess, made by putting other elements into another crystal's structure, with its cell estimated from like compounds, by learned potentials and a fit to DFT's volumes"}, "values": {"magnetic_order": "antiferromagnetic", "kind_of_order_is_decided_in_this_method": true, "net_moment_μB_per_formula_unit": 0.0, "site_moments_μB": {"Cm": [6.74, -6.74]}, "with_spin_orbit": {"sizes_of_spin_moments_μB": {"Cm": 6.56}}, "without_it_on_the_same_k_points": {"sizes_of_spin_moments_μB": {"Cm": 6.74}}, "list_of_orders": [{"order": "spins opposed in all of the Cm–Cm pairs at 4.25 Å, none at 6.02 Å and all at 8.61 Å", "energy_meV_per_magnetic_atom": -16.1}, {"order": "the ground state's order (spins opposed in all of the Cm–Cm pairs at 4.25 Å, none at 6.02 Å and none at 8.61 Å)", "energy_meV_per_magnetic_atom": -16.1}, {"order": "spins opposed in half of the Cm–Cm pairs at 4.25 Å, all at 6.02 Å and all at 8.61 Å", "energy_meV_per_magnetic_atom": -10.9}, {"order": "spins opposed in half of the Cm–Cm pairs at 4.25 Å, all at 6.02 Å and none at 8.61 Å", "energy_meV_per_magnetic_atom": -10.9}, {"order": "parallel spins", "energy_meV_per_magnetic_atom": 0}]}, "ground_state": {"method": "r²SCAN+rVV10", "program": "dft", "energy_above_hull_meV_per_atom": 9}, "notes_on_the_results": {"notes": ["By their coarse meshes of k-points, the list's energies can be several meV off.", "Spins are opposed in all of the Cm–Cm pairs at 4.25 Å and in none at 6.02 Å. The spins form alternating (100) layers, 3.0 Å apart.", "This is the lowest state found from eight collinear starts. The list's distances and energies, per Cm, are from rougher runs with fewer k-points, on the structure relaxed from parallel spins. With the full k-points, and relaxed only where that promised a gain, this state lies 16.0 meV per Cm below parallel spins. Relaxing this order promised next to no gain, so its structure is the one to which the parallel start relaxed. The list leaves out further states, from −10.2 up."]}}